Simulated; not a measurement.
{"material": "Pmn2₁ AgCd₂GaS₄(010) on P-3m1 CaMg₂As₂(10-11)", "family": "junctions of semiconductors and insulators", "design": {"substrate": "CaMg2As2", "film": "AgCd2GaS4", "fit": 1}, "method": "One abrupt interface between two stoichiometric slabs in vacuum, at 0 K, with the film strained to the substrate. Indices are on the axes of each space group's standard setting. Each crystal was relaxed beforehand in r²SCAN+rVV10 in VASP. The learned potential PET-MAD ranked its faces and endings, and with D3 chose the arrangement, and but for magnetic metals and some other magnets set the film's thinning and inner displacements and each slab's far face, which DFT holds as they are. r²SCAN+rVV10 in our DFT code (PAW, 480 eV, dipole correction) relaxed up to 6 Å on each side of the interface, and the same atoms of each slab alone, for up to three pairs of endings. The values are those of the pair with the highest work of separation less the cost of its two cuts, which is the potential's less what the bare slabs gain in DFT. Band edges are those of the unstrained bulk crystals in HSE06, plus any spin–orbit shift from r²SCAN in VASP, lined up by the atoms' potentials in each slab's middle, and followed to the interface along any field there.", "check_against_measurements": {"summary": "The valence offsets were compared with published measurements on 103 pairs, whatever face was measured, and the conduction offsets on 40, many of them derived from measured gaps. They were 0.91 and 0.93 eV off (root mean square). Half of the valence offsets were within 0.38 eV, but 19 missed by over 1 eV, and the worst by 3.9 eV. Sorted afterwards, those with a face that is said to be made neutral by a partly filled plane, or with a warning of a field, did no better than predicting no change, and those with a gap of over 6 eV were about 1.2 eV off. The work and the dipole are unchecked. About a fifth of the library was added after this comparison: most of its magnets, ordered alloys and semimetals, every crystal of over 24 atoms, and those with Pr, Nd or a noble gas.", "properties": {"valence offset": {"bar": "missed, with a mean error in a change of 0.92 eV, against a bar of 0.35 and 1.76 for predicting no change", "least_change_taken_as_resolved": "0.95 eV"}, "conduction offset": {"bar": "missed, with a mean error in a change of 0.70 eV, against a bar of 0.35 and 1.42 for predicting no change", "least_change_taken_as_resolved": "0.95 eV"}}}, "warnings": ["Nothing tests how far the two crystals would react in time, or whether this interface could be grown. Other faces, endings or oxygen contents can give very different values."], "substrate": {"formula": "CaMg2As2", "space_group": "P-3m1", "lattice_lengths_A": [4.335, 4.335, 7.099], "face": "(10-11)", "cells_in_the_ending": 1, "outer_planes_before_relaxing": "Mg, CaAs at 0.9 Å, As at 1.3 Å, Mg at 2.0 Å", "on_the_relaxed_bare_face": "each element's outermost atom lies at a depth of 0.0 Å for Mg, 0.4 Å for As and 0.8 Å for Ca", "hse06_gap_eV": 1.84, "r2scan_rvv10_gap_without_spin_orbit_coupling_eV": 1.64, "spin_orbit_coupling_included": true, "bare_ionisation_energy_eV": 4.03, "bare_electron_affinity_eV": 2.18}, "film": {"formula": "AgCd2GaS4", "space_group": "Pmn2_1", "lattice_lengths_A": [8.135, 6.902, 6.609], "face": "(010)", "cells_in_the_ending": 1, "outer_planes_before_relaxing": "Cd₂S₂, AgGaS₂ at 1.1 Å", "on_the_relaxed_bare_face": "each element's outermost atom lies at a depth of 0.0 Å for S, 0.9 Å for Cd, 1.1 Å for Ga and 1.3 Å for Ag", "note": "The lattice lengths are the unstrained crystal's, and the bare levels the strained film's.", "hse06_gap_eV": 2.23, "r2scan_rvv10_gap_without_spin_orbit_coupling_eV": 1.56, "spin_orbit_coupling_included": true, "bare_ionisation_energy_eV": 6.64, "bare_electron_affinity_eV": 4.41}, "fit": "2 cells of AgCd₂GaS₄(010) on 3 of CaMg₂As₂(10-11), with [10-1] along [1-10-1], in 104.5 Å² and 218 atoms; the film is strained by −1.3% and −1.6% in the plane and +1.7% along its normal", "values": {"valence_offset_eV": -0.96, "conduction_offset_eV": -0.57, "work_of_separation_J_per_m2": 0.7, "shortest_distance_across_A": 2.47, "interface_dipole_eV": 1.66, "alignment": "staggered (type II), with the lower conduction edge in AgCd₂GaS₄ and the higher valence edge in CaMg₂As₂"}, "standard_errors": {}, "definitions": {"valence_offset_eV": "The film's valence edge less the substrate's.", "conduction_offset_eV": "The film's conduction edge less the substrate's.", "work_of_separation_J_per_m2": "The energy to part the interface into two relaxed slabs, with the film still strained.", "shortest_distance_across_A": "The shortest distance between an atom of the substrate and one of the film.", "interface_dipole_eV": "How far joining raises the film's levels against the substrate's, from where a common vacuum level puts them."}, "search": ["the learned potential PET-MAD, with D3's dispersion, relaxed 32 placings, and has a work of separation of 0.74 J/m² for this one", "CaMg₂As₂ ends, before relaxing and in one cell of its face, in Mg, CaAs at 0.9 Å, As at 1.3 Å, Mg at 2.0 Å", "AgCd₂GaS₄ ends, before relaxing and in one cell of its face, in Cd₂S₂, AgGaS₂ at 1.1 Å"], "other_endings": [], "bonding": "shortest distance across 2.47 Å (S–Mg, the film's atom first); contacts within 1.17 times their covalent radii and 0.7 Å of both atoms' shortest: S–Mg 1.9 per nm² at 2.47–2.48 Å, Cd–As 3.8 per nm² at 2.74–2.87 Å, S–Ca 2.9 per nm² at 2.81–3.28 Å, Cd–Mg 1.9 per nm² at 3.00–3.01 Å, Cd–Ca 1.0 per nm² at 3.40 Å", "structure": {"cell_A": [[-6.503, -8.031, 0.0], [6.503, -8.031, 0.0], [0.0, 0.0, 60.48]], "symbols": "Mg As Ca As Mg Mg As Ca As Mg Mg As Ca As Mg Mg As Ca As Mg Mg As Ca As Mg Mg As Ca As Mg Mg As Ca As Mg Mg As Ca As Mg Mg As Ca As Mg Mg As Ca As Mg Mg As Ca As Mg Mg As Ca As Mg Mg As Ca As Mg Mg As Ca As Mg Mg As Ca As Mg Mg As Ca As Mg Mg As Ca As Mg Mg As Ca As Mg Cd Cd S S S Ga Ag S S Ag Ga S S S Cd Cd Cd Cd S S S Ga Ag S S Ag Ga S S S Cd Cd Cd Cd S S S Ga Ag S S Ag Ga S S S Cd Cd Cd Cd S S S Ga Ag S S Ag Ga S S S Cd Cd Cd Cd S S S Ga Ag S S Ag Ga S S S Cd Cd Cd Cd S S S Ga Ag S S Ag Ga S S S Cd Cd Cd Cd S S S Ga Ag S S Ag Ga S S S Cd Cd Cd Cd S S S Ga Ag S S Ag Ga S S S Cd Cd", "substrate_atoms": 90, "positions_from_the_learned_potential_A": [[-0.0, -4.22, 7.31], [-2.17, -2.89, 7.74], [-0.0, -0.7, 8.11], [-0.0, -6.64, 8.29], [-2.17, -5.38, 9.1], [4.33, -10.52, 10.36], [-0.0, -1.15, 11.08], [-0.0, -7.01, 11.37], [-2.17, -4.87, 11.68], [0.0, -3.55, 12.37], [-0.0, -0.7, 13.69], [0.0, -7.42, 14.42], [-2.17, -5.27, 14.69], [-0.0, -3.11, 14.96], [4.34, -9.83, 15.69], [-0.0, -6.98, 17.01], [-2.17, -5.67, 17.73], [0.0, -3.51, 18.01], [4.34, -9.38, 18.28], [0.0, -0.04, 19.01], [-2.17, -5.22, 20.33], [0.02, -3.95, 21.04], [4.36, -9.83, 21.34], [-2.18, -7.63, 21.66], [0.02, -6.34, 22.35], [-0.0, -3.51, 23.64], [4.39, -10.26, 24.31], [-2.23, -8.03, 24.78], [0.05, -5.9, 25.0], [-2.19, -4.55, 25.64], [-2.17, -12.25, 7.31], [2.17, -2.89, 7.74], [-2.17, -8.73, 8.11], [4.33, -6.64, 8.29], [2.17, -5.38, 9.1], [-4.34, -10.52, 10.36], [-2.17, -9.19, 11.08], [4.34, -7.01, 11.37], [2.17, -4.87, 11.68], [-2.17, -11.58, 12.37], [-2.17, -8.73, 13.69], [4.34, -7.42, 14.42], [2.17, -5.27, 14.69], [-2.17, -11.14, 14.96], [-4.34, -9.83, 15.69], [4.34, -6.98, 17.01], [2.17, -5.67, 17.73], [-2.17, -11.54, 18.01], [-4.34, -9.38, 18.28], [-2.17, -8.07, 19.01], [2.17, -5.22, 20.33], [-2.17, -11.88, 21.01], [-4.37, -9.77, 21.31], [2.17, -7.65, 21.59], [4.36, -6.31, 22.17], [-2.18, -11.42, 23.6], [-4.43, -10.2, 24.5], [2.39, -8.07, 24.64], [4.41, -5.85, 24.65], [2.36, -4.65, 25.53], [2.17, -12.25, 7.31], [-0.0, -10.92, 7.74], [2.17, -8.73, 8.11], [-4.34, -6.64, 8.29], [-0.0, -13.41, 9.1], [-0.0, -10.52, 10.36], [2.17, -9.19, 11.08], [-4.34, -7.01, 11.37], [-0.0, -12.9, 11.68], [2.17, -11.58, 12.37], [2.17, -8.73, 13.69], [-4.34, -7.42, 14.42], [0.0, -13.3, 14.69], [2.17, -11.14, 14.96], [0.0, -9.83, 15.69], [-4.34, -6.98, 17.01], [0.0, -13.7, 17.73], [2.17, -11.54, 18.01], [-0.0, -9.38, 18.28], [2.17, -8.07, 19.01], [-0.0, -13.25, 20.33], [2.15, -11.94, 21.04], [0.02, -9.76, 21.3], [0.01, -15.68, 21.57], [-4.37, -6.31, 22.31], [2.2, -11.45, 23.64], [0.02, -10.11, 24.53], [6.37, -8.01, 24.64], [-4.41, -5.83, 24.9], [-0.09, -12.55, 25.45], [-1.86, -9.24, 52.34], [-1.85, -13.3, 52.35], [0.4, -9.4, 53.16], [0.4, -13.13, 53.17], [-3.23, -11.27, 52.02], [0.98, -3.24, 52.05], [-5.69, -7.25, 51.9], [-3.11, -7.25, 51.53], [0.26, -11.27, 49.82], [-2.29, -11.27, 49.65], [-2.29, -7.26, 49.4], [-0.03, -7.26, 49.46], [-3.02, -9.13, 48.39], [3.49, -5.38, 48.39], [0.96, -1.27, 48.4], [0.96, -5.21, 48.41], [-2.29, -9.23, 45.96], [4.21, -5.29, 45.96], [0.23, -9.39, 45.97], [0.23, -13.15, 45.98], [-3.29, -11.27, 44.9], [0.95, -3.24, 44.91], [-5.58, -7.25, 44.79], [-3.06, -7.26, 44.58], [0.19, -11.27, 42.77], [-2.33, -11.27, 42.55], [-2.3, -7.26, 42.44], [-0.04, -7.26, 42.45], [-3.02, -9.13, 41.37], [3.49, -5.38, 41.37], [0.96, -1.27, 41.38], [0.96, -5.21, 41.39], [-2.29, -9.23, 38.94], [4.21, -5.29, 38.94], [0.23, -9.39, 38.95], [0.23, -13.15, 38.96], [-3.29, -11.27, 37.88], [0.95, -3.24, 37.89], [-5.58, -7.25, 37.78], [-3.06, -7.26, 37.56], [0.19, -11.27, 35.75], [-2.33, -11.27, 35.53], [-2.3, -7.26, 35.42], [-0.04, -7.26, 35.43], [-3.02, -9.13, 34.36], [3.49, -5.38, 34.36], [0.96, -1.27, 34.36], [0.96, -5.21, 34.37], [-2.25, -9.22, 31.98], [-2.22, -13.26, 31.96], [0.25, -9.47, 31.93], [0.31, -13.26, 31.88], [-3.25, -11.24, 30.92], [0.98, -3.21, 30.89], [-5.79, -7.33, 30.25], [-3.24, -7.28, 30.76], [0.29, -11.59, 28.61], [-2.19, -11.08, 28.58], [-2.13, -7.28, 28.82], [0.08, -7.61, 28.86], [-2.74, -8.91, 27.4], [3.04, -5.11, 27.85], [-5.11, -9.71, 27.14], [0.47, -5.45, 27.72], [4.65, -9.24, 52.34], [-1.85, -5.27, 52.35], [0.4, -1.37, 53.16], [0.4, -5.1, 53.17], [3.27, -11.27, 52.02], [0.98, -11.27, 52.05], [0.81, -7.25, 51.9], [3.39, -7.25, 51.53], [0.26, -3.24, 49.82], [-2.29, -3.24, 49.65], [4.21, -7.26, 49.4], [-0.03, -15.29, 49.46], [3.48, -9.13, 48.39], [-3.02, -5.38, 48.39], [0.96, -9.3, 48.4], [0.96, -13.24, 48.41], [4.21, -9.23, 45.96], [-2.29, -5.29, 45.96], [0.23, -1.36, 45.97], [0.23, -5.12, 45.98], [3.22, -11.27, 44.9], [0.95, -11.27, 44.91], [0.92, -7.25, 44.79], [3.44, -7.26, 44.58], [0.19, -3.24, 42.77], [-2.33, -3.24, 42.55], [4.21, -7.26, 42.44], [-0.04, -15.29, 42.45], [3.48, -9.13, 41.37], [-3.02, -5.38, 41.37], [0.96, -9.3, 41.38], [0.96, -13.24, 41.39], [4.21, -9.23, 38.94], [-2.29, -5.29, 38.94], [0.23, -1.36, 38.95], [0.23, -5.12, 38.96], [3.22, -11.27, 37.88], [0.95, -11.27, 37.89], [0.92, -7.25, 37.78], [3.44, -7.26, 37.56], [0.19, -3.24, 35.75], [-2.33, -3.24, 35.53], [4.21, -7.26, 35.42], [-0.04, -15.29, 35.43], [3.48, -9.13, 34.36], [-3.02, -5.38, 34.36], [0.96, -9.3, 34.36], [0.96, -13.24, 34.37], [4.28, -9.25, 31.98], [-2.3, -5.26, 31.93], [0.29, -1.31, 31.91], [0.24, -5.1, 31.93], [3.23, -11.23, 30.9], [0.97, -11.35, 30.84], [1.29, -7.26, 31.1], [3.73, -7.25, 30.58], [0.14, -3.13, 28.74], [4.16, -10.59, 28.6], [3.98, -7.13, 28.3], [-0.18, -15.57, 27.84], [3.06, -8.87, 27.24], [-2.58, -5.19, 28.01], [0.5, -9.46, 27.15], [1.52, -13.71, 27.73]], "relaxed_positions_A": [[-0.0, -4.22, 7.31], [-2.17, -2.89, 7.74], [-0.0, -0.7, 8.11], [-0.0, -6.64, 8.29], [-2.17, -5.38, 9.1], [4.33, -10.52, 10.36], [-0.0, -1.15, 11.08], [-0.0, -7.01, 11.37], [-2.17, -4.87, 11.68], [0.0, -3.55, 12.37], [0.0, -0.7, 13.69], [0.0, -7.42, 14.42], [-2.17, -5.27, 14.69], [0.0, -3.11, 14.96], [4.34, -9.83, 15.69], [0.0, -6.98, 17.01], [-2.17, -5.67, 17.73], [0.0, -3.51, 18.01], [4.34, -9.38, 18.28], [0.0, -0.04, 19.01], [-2.17, -5.22, 20.33], [0.02, -3.95, 21.05], [4.35, -9.83, 21.35], [-2.18, -7.63, 21.66], [0.02, -6.34, 22.36], [-0.01, -3.51, 23.65], [4.39, -10.27, 24.32], [-2.24, -8.03, 24.77], [0.04, -5.9, 25.02], [-2.19, -4.54, 25.67], [-2.17, -12.25, 7.31], [2.17, -2.89, 7.74], [-2.17, -8.73, 8.11], [4.33, -6.64, 8.29], [2.17, -5.38, 9.1], [-4.34, -10.52, 10.36], [-2.17, -9.19, 11.08], [4.34, -7.01, 11.37], [2.17, -4.87, 11.68], [-2.17, -11.58, 12.37], [-2.17, -8.73, 13.69], [4.34, -7.42, 14.42], [2.17, -5.27, 14.69], [-2.17, -11.14, 14.96], [-4.34, -9.83, 15.69], [4.34, -6.98, 17.01], [2.17, -5.67, 17.73], [-2.17, -11.54, 18.01], [-4.34, -9.38, 18.28], [-2.17, -8.07, 19.01], [2.17, -5.22, 20.33], [-2.17, -11.87, 21.02], [-4.38, -9.78, 21.32], [2.17, -7.64, 21.59], [4.35, -6.3, 22.18], [-2.18, -11.43, 23.62], [-4.43, -10.21, 24.51], [2.39, -8.07, 24.63], [4.41, -5.86, 24.67], [2.36, -4.65, 25.55], [2.17, -12.25, 7.31], [-0.0, -10.92, 7.74], [2.17, -8.73, 8.11], [-4.34, -6.64, 8.29], [-0.0, -13.41, 9.1], [-0.0, -10.52, 10.36], [2.17, -9.19, 11.08], [-4.34, -7.01, 11.37], [-0.0, -12.9, 11.68], [2.17, -11.58, 12.37], [2.17, -8.73, 13.69], [-4.34, -7.42, 14.42], [0.0, -13.3, 14.69], [2.17, -11.14, 14.96], [0.0, -9.83, 15.69], [-4.34, -6.98, 17.01], [0.0, -13.7, 17.73], [2.17, -11.54, 18.01], [0.0, -9.38, 18.28], [2.17, -8.07, 19.01], [0.0, -13.25, 20.33], [2.15, -11.94, 21.05], [0.02, -9.76, 21.31], [0.01, -15.68, 21.57], [-4.38, -6.3, 22.32], [2.2, -11.46, 23.65], [0.02, -10.11, 24.54], [6.37, -8.02, 24.62], [-4.42, -5.84, 24.92], [-0.1, -12.55, 25.47], [-1.84, -9.24, 52.35], [-1.84, -13.3, 52.36], [0.41, -9.4, 53.18], [0.42, -13.13, 53.19], [-3.22, -11.27, 52.04], [0.99, -3.23, 52.07], [-5.68, -7.24, 51.92], [-3.09, -7.25, 51.55], [0.27, -11.27, 49.84], [-2.27, -11.27, 49.67], [-2.28, -7.25, 49.42], [-0.01, -7.25, 49.48], [-3.01, -9.13, 48.41], [3.5, -5.38, 48.41], [0.97, -1.27, 48.42], [0.98, -5.21, 48.43], [-2.28, -9.22, 45.98], [4.23, -5.28, 45.98], [0.25, -9.39, 45.99], [0.25, -13.15, 45.99], [-3.27, -11.27, 44.92], [0.97, -3.24, 44.93], [-5.57, -7.25, 44.81], [-3.04, -7.25, 44.6], [0.21, -11.27, 42.78], [-2.32, -11.27, 42.57], [-2.28, -7.25, 42.45], [-0.02, -7.25, 42.46], [-3.01, -9.13, 41.39], [3.5, -5.38, 41.39], [0.97, -1.27, 41.4], [0.98, -5.21, 41.41], [-2.28, -9.22, 38.96], [4.23, -5.28, 38.96], [0.25, -9.39, 38.97], [0.25, -13.15, 38.98], [-3.27, -11.27, 37.9], [0.97, -3.24, 37.91], [-5.57, -7.25, 37.79], [-3.04, -7.25, 37.58], [0.21, -11.27, 35.77], [-2.32, -11.27, 35.55], [-2.28, -7.25, 35.43], [-0.02, -7.25, 35.45], [-3.01, -9.13, 34.37], [3.5, -5.38, 34.37], [0.97, -1.27, 34.38], [0.98, -5.21, 34.39], [-2.25, -9.23, 31.99], [-2.21, -13.26, 31.96], [0.25, -9.47, 31.95], [0.32, -13.26, 31.9], [-3.25, -11.24, 30.92], [0.99, -3.21, 30.89], [-5.8, -7.33, 30.27], [-3.24, -7.28, 30.77], [0.29, -11.59, 28.65], [-2.19, -11.07, 28.55], [-2.13, -7.28, 28.83], [0.07, -7.64, 28.86], [-2.76, -8.89, 27.4], [3.04, -5.11, 27.88], [-5.12, -9.7, 27.14], [0.47, -5.47, 27.73], [4.66, -9.24, 52.35], [-1.84, -5.27, 52.36], [0.41, -1.37, 53.18], [0.42, -5.09, 53.19], [3.28, -11.27, 52.04], [0.99, -11.26, 52.07], [0.82, -7.24, 51.92], [3.41, -7.25, 51.55], [0.27, -3.24, 49.84], [-2.27, -3.24, 49.67], [4.22, -7.25, 49.42], [-0.01, -15.29, 49.48], [3.5, -9.13, 48.41], [-3.0, -5.38, 48.41], [0.97, -9.3, 48.42], [0.98, -13.24, 48.43], [4.22, -9.22, 45.98], [-2.28, -5.28, 45.98], [0.25, -1.36, 45.99], [0.25, -5.12, 45.99], [3.23, -11.27, 44.92], [0.97, -11.27, 44.93], [0.94, -7.25, 44.81], [3.46, -7.25, 44.6], [0.21, -3.24, 42.78], [-2.32, -3.24, 42.57], [4.22, -7.25, 42.45], [-0.02, -15.29, 42.46], [3.5, -9.13, 41.39], [-3.0, -5.38, 41.39], [0.97, -9.3, 41.4], [0.98, -13.24, 41.41], [4.22, -9.22, 38.96], [-2.28, -5.28, 38.96], [0.25, -1.36, 38.97], [0.25, -5.12, 38.98], [3.23, -11.27, 37.9], [0.97, -11.27, 37.91], [0.94, -7.25, 37.79], [3.46, -7.25, 37.58], [0.21, -3.24, 35.77], [-2.32, -3.24, 35.55], [4.22, -7.25, 35.43], [-0.02, -15.29, 35.45], [3.5, -9.13, 34.37], [-3.0, -5.38, 34.37], [0.97, -9.3, 34.38], [0.98, -13.24, 34.39], [4.29, -9.25, 31.99], [-2.29, -5.27, 31.94], [0.3, -1.31, 31.93], [0.24, -5.1, 31.94], [3.23, -11.23, 30.91], [0.97, -11.35, 30.86], [1.28, -7.25, 31.09], [3.73, -7.26, 30.58], [0.14, -3.14, 28.75], [4.16, -10.58, 28.6], [3.99, -7.12, 28.3], [-0.19, -15.56, 27.86], [3.06, -8.86, 27.24], [-2.57, -5.17, 28.04], [0.51, -9.49, 27.16], [1.53, -13.71, 27.72]], "largest_force_eV_per_A": 0.029}, "run_times": ["structure search with the learned potential PET-MAD and D3 (218 atoms): 393 s on 16 vCPUs (AMD EPYC).", "r²SCAN+rVV10 potentials and edges of a bulk crystal in our DFT code, 2 runs (5 to 16 atoms): 8 to 10 s each on 16 vCPUs (AMD EPYC).", "HSE06 band edges of a bulk crystal in our DFT code, 2 runs (5 to 16 atoms): 8 to 14 s each on 16 vCPUs (AMD EPYC).", "r²SCAN+rVV10 relaxation of a slab in our DFT code, 3 runs (90 to 218 atoms): 114 to 480 s each on 16 vCPUs (AMD EPYC, Intel Xeon).", "r²SCAN+rVV10 single point of a slab in our DFT code, 3 runs (90 to 218 atoms): 37 to 391 s each on 16 vCPUs (AMD EPYC)."]}